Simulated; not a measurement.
{"film": "amorphous In–Zn oxide (In:Zn = 1:3)", "defect": "one F in place of an O", "series": "F atoms in place of O in amorphous In–Zn oxide (In:Zn = 1:3), from site to site", "method": "Plane-wave PAW DFT in our DFT code, at the one k-point (¼, ¼, ¼) and at the film's own fixed lattice. r²SCAN found the structures, with the middle of a smooth cutoff at 330 eV in the searches and then at 540 eV. HSE06, DD-PBE0 and HISS are single points at those structures, at 510 eV. DD-PBE0 has 1/ε∞ = 0.252 of exact exchange, by the film's calculated ε∞, and HISS is a double range-separated hybrid. An even number of electrons was relaxed without spin, and then tested for a lower magnetic state in r²SCAN, but not in the hybrids. \"HSE06, relaxed\" is no single point, but has each structure converged again in HSE06. At each charge DFT relaxed starting structures about the site. Where a first round of those gave a form of the wanted sort, with an even number of electrons, a learned potential proposed more. The lowest form of that sort was taken, which needn't be the lowest in the cell. Where hops were searched, it then settled, step by step, into any lower minimum that it reaches with its charge kept, either over less than 0.2 eV or, if that minimum is no hop away, by a way no higher than its lowest hop. The film wasn't annealed about it. At +1 it's the ion F⁻ at the chosen O's site, or within 2.5 Å of it. At −1, r²SCAN searched for a form that traps two further electrons on metals, of which one lies within 4.2 Å of that site or of the ion. Where there is none, or the level (+1/−1) lies over the conduction edge, it's a shallow donor as far as this search shows, and any such trap is at most metastable. Its starts had the ion at or beside its site, so that form and level are for an ion that has had no time to diffuse away. Parting into a neutral vacancy and a distant ion is often lower, and is estimated apart, where both were calculated. That adds the vacancy's formation energy to that of the added ion that is its cell's lowest in r²SCAN, with no interaction or barrier. Charge 0 wasn't searched, since all three traps of one electron that we tested gave it to the band in a larger cell. A hop moves the defect by over 1.5 Å, or changes which anions are bonded to each other. It keeps its charge all the way, and in r²SCAN has a barrier back of at least 0.15 eV. Ways on which the charge leaves for a band weren't aimed at, and don't count. A move of under 2.5 Å counts only if the ion both loses a metal and gains one. Changing places with an O was hardly searched. A hop may only cross the void that it's in, and leaving that can take several times as much, so the lowest doesn't show how mobile it is. Its hops were aimed at places between the film's atoms. Most leave its own site vacant, though an O may move in. Those by way of a second vacancy, which may be far lower, weren't searched. A hop's barrier is r²SCAN's highest saddle over the start, with no zero-point energy or correction for images. Where it has several, those within 0.1 eV of that one were tested too, and some lower ones, as where its prefactor is large. Its rate adds the waiting time over any of them that lengthens the wait by a quarter or more in some method. An untested one may still be the slowest. A rate is along that one way, and counts no time in any minimum but the start. A hop's end may fall further. A single hop may be undone, so these aren't the activation energies of diffusion. Climbing-image nudged elastic bands (NEBs) ran towards the likeliest neighbouring minima. A saddle was sought at each hump, and any that converged was relaxed down both sides, until saddles, or NEBs with no hump, joined the two ends, or a few rounds had run. The lowest hops found are given, with each sort of end in turn. Rates are from harmonic transition-state theory with quantum modes and no thermal expansion, times Skodje and Truhlar's tunnelling factor for a parabolic barrier. A prefactor is one saddle's rate divided by exp(−barrier/kT), so it includes the zero-point energy, which the barrier leaves out. Every method's rate has r²SCAN's prefactor, in which any other mode within 15 cm⁻¹ of zero counts as 15. The modes are the whole cell's, at the lower cutoff. Structures and charges are r²SCAN's. A way that was still unjoined after a few rounds of NEBs was dropped, unless those put it under every joined hop, in which case more were run. In, Ga and Zn count as bonded to O, F or N within 2.65, 2.35 and 2.5 Å, and to Cl within 0.35 more. Two anions are bonded within 2.1 Å, or 2.3 with Cl. A metal's count of O leaves out an added O₂. Its bond to O is broken or made if it passes that length by 0.15 Å on both sides.", "film's_making": "The film is modelled by 7 cubic, periodic and stoichiometric cells of 153 atoms, with no surface and no hydrogen of their own. A learned potential cooled each from a melt, at 30 K/ps from 1,900 to 700 K, at no pressure. Most compositions were cooled more slowly, but those like this one then tend to crystallise. 3 more of this film's cells were dropped for beginning to crystallise. r²SCAN relaxed the cells to zero pressure, though a cube keeps a shear stress of about 1 GPa, and aged them: it put a vacancy (neutral, and +2) or a proton at each O, or a hydride beside each metal atom, relaxed, undid that and relaxed again, and kept any form that was over 0.04 eV lower with no O–O or metal–metal bond. A wider search can still find lower ones. A sputtered or ALD film isn't made so, and its structure may differ.", "known_errors": "At 14 sites of seven such defects in two compositions, r²SCAN's search was repeated with about twice the starts and paths. Two, of F and Cl in an O's place, found lower starts and hadn't ended. Of the others' 14 lowest barriers, eight stayed within 0.05 eV, and six fell, by 3 to 23%, so a lower hop is often missed. Converged again in cells four times as large, in r²SCAN at the lower cutoff, 13 barriers moved by 0.06 eV (root mean square; 4% of their mean), and one of them by about 20%. Another, which moves 26 atoms, didn't converge there. At the same structures, 94 r²SCAN barriers, none of them O₂'s, differed in VASP by 0.05 eV (root mean square; 4% of their mean), and the oxide ion's by 9%. Against the RPA at the same structures, 131 barriers of F, Cl, N₂ and the oxide ion differed by 8% in r²SCAN, 4% in HSE06, 5% in DD-PBE0 and 14% in HISS (root mean squares, over their mean of 1.3 eV). These defects' prefactors weren't tested, and nor was the harmonic approximation.", "lab_check": "We know of no measured barrier or rate that is surely this defect's, so these values are unchecked.", "cell": {"atoms": "In18 Zn54 O81", "side_Å": 12.35, "film's_density_g/cm³": 6.03}, "site": "cell 1, site 129 (In3Zn), an O that was chosen at random, apart from its cell's others", "charges": [{"charge": "+1", "start": {"it_is": "a fluoride ion", "its_anions": [{"atom": "F", "its_metals_(and_how_many_O_each_has)": "In at 2.17 Å (5 O), Zn at 2.18 Å (3 O), In at 2.25 Å (4 O)", "Bader_charge_e": -0.8}]}, "search": "18 relaxations at neighbouring places, 25 NEBs and 19 saddles, some of which may be the same", "hops": [{"hop": "F moves to another place", "its_move_Å": 3.2, "its_metals": {"kept": "Zn", "lost": "In2", "gained": "InZn"}, "from_its_site_at_the_start_and_the_end_Å": [0.2, 3.4], "an_O_ends_within_1_Å_of_where_it_was": false, "saddles_on_the_way": 2, "film's_change": {"furthest_move": "F by 3.20 Å", "move_over_0.5_Å": "1 F, 5 O, 4 Zn and 1 In", "bonds_broken": "3 In–O and 7 Zn–O", "bonds_made": "2 In–O and 3 Zn–O"}, "saddle": {"its_unstable_mode_moves_most": "F", "its_anions": [{"atom": "F", "its_metals_(and_how_many_O_each_has)": "Zn at 1.88 Å (3 O), Zn at 2.13 Å (4 O)", "Bader_charge_e": -0.8}], "atoms_within_3.5_Å_of_the_moving_F_xyz": "F 0.00 0.00 0.00; Zn 0.28 1.14 1.47; Zn -0.99 -0.56 -1.80; O 0.37 -2.05 -1.43; O -2.51 -0.28 -0.60; Zn -0.71 -2.56 0.10; O 0.52 2.68 0.24; O 1.69 0.03 2.27; O -0.10 0.83 -2.86; O 0.98 -2.66 1.18; In 0.16 2.62 -1.85; In -2.83 -0.39 1.64; O -1.12 1.56 2.84", "imaginary_wavenumber_cm⁻¹": 92}, "end": {"it_is": "a fluoride ion", "its_anions": [{"atom": "F", "its_metals_(and_how_many_O_each_has)": "Zn at 1.93 Å (3 O), Zn at 2.20 Å (4 O), In at 2.22 Å (5 O)", "Bader_charge_e": -0.8}]}, "end_over_the_start_eV": {"r²SCAN": 0.96, "HSE06": 0.86, "DD-PBE0": 0.86, "HISS": 0.69, "HSE06, relaxed": 0.85}, "barrier_eV": {"r²SCAN": 1.38, "HSE06": 1.3, "DD-PBE0": 1.3, "HISS": 1.21, "HSE06, relaxed": 1.3}, "barrier's_range_across_methods": {"eV": 0.18, "percent_of_their_mean": 14}, "zero-point_change_eV": 0.09, "rates": {"100 °C": {"prefactor_THz": 0.056, "log10_of_the_rate_per_second": {"r²SCAN": -7.9, "HSE06": -6.8, "DD-PBE0": -6.9, "HISS": -5.6, "HSE06, relaxed": -6.8}, "range_in_decades": 2.4}, "250 °C": {"prefactor_THz": 0.086, "log10_of_the_rate_per_second": {"r²SCAN": -2.4, "HSE06": -1.6, "DD-PBE0": -1.6, "HISS": -0.7, "HSE06, relaxed": -1.6}, "range_in_decades": 1.7}, "400 °C": {"prefactor_THz": 0.1, "log10_of_the_rate_per_second": {"r²SCAN": 0.7, "HSE06": 1.3, "DD-PBE0": 1.2, "HISS": 2.0, "HSE06, relaxed": 1.3}, "range_in_decades": 1.3}}}], "barriers_of_the_other_hops_that_were_found,_in_r²SCAN_at_the_lower_cutoff_eV": [1.86, 2.14, 2.41, 3.09], "notes": ["r²SCAN's search also met a minimum 0.17 eV under the start, with the defect 2.9 Å away and 2 of the atoms moved by over 0.5 Å."]}], "note_on_the_runs": "A run of rough relaxations has up to four, with the time of all and the steps of the longest.", "run_times": ["rough r²SCAN relaxations of a search, in our DFT code, 5 runs (153 atoms): 295 to 525 s each on 4 vCPUs (AMD EPYC, Intel Xeon).", "rough r²SCAN bands, with their saddles and descents, in our DFT code, 25 runs (153 atoms): 189 to 4,015 s each on 4 vCPUs (AMD EPYC, Intel Xeon).", "r²SCAN saddle search and single point, in our DFT code (153 atoms): 280 s on 8 vCPUs (Intel Xeon).", "single points in HSE06, DD-PBE0, HISS, with the search for lower states, in our DFT code, 2 runs (153 atoms): 39 to 42 s each on one H100.", "HSE06 saddle search and single point, in our DFT code (153 atoms): 25 s on one H100.", "r²SCAN relaxation and single point, in our DFT code (153 atoms): 137 s on 8 vCPUs (AMD EPYC).", "HSE06 relaxation and single point, in our DFT code (153 atoms): 29 s on one H100.", "the whole cell's rough r²SCAN force constants, by finite differences, in our DFT code, 2 runs (153 atoms): 147 to 149 s each on one H100."]}